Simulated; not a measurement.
{"formula": "YHfRh", "space_group": "Pnma", "property": "Bader charges", "method": {"name": "r²SCAN, with Bader's analysis of the density", "program": "our DFT code", "known_error": "In our tests on over 100 crystals, our DFT code's and VASP's mean charges of an element differed by 0.01 e in the median, and by about 0.3 e at most, in perchlorates, where our DFT code's match a calculation with all the electrons."}, "notes": ["A Bader charge is not an oxidation state: in a salt it's usually smaller, and in an alloy it also counts how the atoms share the space.", "Our own script averages the atoms' charges, and gives any maximum of the density on a bond between two like atoms of a non-metal or metalloid to those atoms.", "Electrons between the atoms, as in an electride, count as an atom's unless the density has a maximum there.", "The values leave out spin–orbit coupling."], "values": {"mean_charges_e": {"Y": 1.53, "Hf": 1.13, "Rh": -2.66}, "mean_basin_volumes_Å3": {"Y": 16.6, "Hf": 17.7, "Rh": 31.8}}, "structure": {"cell": {"a": 6.98, "b": 4.585, "c": 8.268}, "sites": [["Y", "4c", 0.0154, 0.25, 0.1781], ["Hf", "4c", 0.139, 0.25, 0.5752], ["Rh", "4c", 0.271, 0.25, 0.9131]], "relaxed_in": "r²SCAN", "starting_structure": "a guess, made by putting other elements into another crystal's structure, and relaxing or resizing it with learned potentials"}, "ground_state": {"method": "r²SCAN", "program": "our DFT code", "energy_above_hull_meV_per_atom": 0, "magnetic_order": "none"}, "run_times": {"this_property": ["Our DFT code, r²SCAN single point with Bader charges (12 atoms, 320 k-points): 62 s on 4 vCPUs (AMD EPYC)."]}}